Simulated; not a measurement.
{"formula": "La6MnGe2S14", "space_group": "P3", "property": "Bader charges", "method": {"name": "r²SCAN, with Bader's analysis of the density", "program": "our DFT code", "known_error": "In our tests on over 100 crystals, our DFT code's and VASP's mean charges of an element differed by 0.01 e in the median, and by about 0.3 e at most, in perchlorates, where our DFT code's match a calculation with all the electrons."}, "notes": ["Sites are numbered by element in the order of the structure's list, and are given only where an element's atoms differ by 0.05 e or more.", "A Bader charge is not an oxidation state: in a salt it's usually smaller, and in an alloy it also counts how the atoms share the space.", "Our own script averages the atoms' charges, and gives any maximum of the density on a bond between two like atoms of a non-metal or metalloid to those atoms.", "The remaining notes are on the crystal's structure and ground state.", "r²SCAN can choose the wrong magnetic order, or give one to a crystal that really has none."], "caution": "The crystal's structure or ground state is in some doubt; see the notes after the results.", "values": {"mean_charges_e": {"La": 1.95, "Mn": 1.23, "Ge": 1.44, "S": -1.13}, "charges_of_unlike_sites_e": {"S1": -1.04, "S2": -1.06, "S3": -1.26, "S4": -1.04, "S5": -1.26, "S6": -1.03}, "mean_basin_volumes_Å3": {"La": 20.8, "Mn": 11.6, "Ge": 12.1, "S": 27.6}}, "structure": {"cell": {"a": 10.392, "c": 5.843}, "sites": [["La", "3d", 0.1245, 0.3567, 0], ["La", "3d", 0.3563, 0.2307, 0.5061], ["Mn", "1a", 0, 0, 0.2395], ["Ge", "1b", "1/3", "2/3", 0.5827], ["Ge", "1c", "2/3", "1/3", 0.0909], ["S", "1b", "1/3", "2/3", 0.2103], ["S", "1c", "2/3", "1/3", 0.7178], ["S", "3d", 0.0864, 0.2436, 0.4753], ["S", "3d", 0.1089, 0.5883, 0.732], ["S", "3d", 0.2435, 0.1595, 0], ["S", "3d", 0.5216, 0.1084, 0.2381]], "relaxed_in": "r²SCAN", "starting_structure": "a guess, made by putting other elements into another crystal's structure, and relaxing or resizing it with learned potentials"}, "ground_state": {"method": "r²SCAN", "program": "our DFT code", "energy_above_hull_meV_per_atom": 0, "magnetic_order": "antiferromagnetic"}, "notes_on_the_results": {"notes": ["The remaining notes are on the crystal's structure and ground state.", "Without a U, the gap in r²SCAN of a compound with moments on an open d shell can be several times too narrow."]}, "run_times": {"this_property": ["Our DFT code, r²SCAN single point with Bader charges (46 atoms, 64 k-points, spin-polarised): 12 min on 16 vCPUs (AMD EPYC)."]}}